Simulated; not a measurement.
{"formula": "Sr3GaRhO6", "space_group": "R-3c", "property": "Bader charges", "method": {"name": "r²SCAN, with Bader's analysis of the density", "program": "our DFT code", "known_error": "In our tests on over 100 crystals, our DFT code's and VASP's mean charges of an element differed by 0.01 e in the median, and by about 0.3 e at most, in perchlorates, where our DFT code's match a calculation with all the electrons."}, "notes": ["A Bader charge is not an oxidation state: in a salt it's usually smaller, and in an alloy it also counts how the atoms share the space.", "Our own script averages the atoms' charges, and gives any maximum of the density on a bond between two like atoms of a non-metal or metalloid to those atoms.", "The remaining notes are on the crystal's structure and ground state.", "In our tests on compounds of Rh, Ir, Pd, Pt or Au with oxygen or a halogen, the gap in r²SCAN was typically 30 to 50% narrower than HSE06's, which may itself be too wide."], "structure": {"cell": {"a": 9.548, "c": 11.073}, "sites": [["Sr", "18e", 0.3707, 0, 0.25], ["Ga", "6a", 0, 0, 0.25], ["Rh", "6b", 0, 0, 0], ["O", "36f", 0.0196, 0.1681, 0.3765]], "relaxed_in": "r²SCAN", "starting_structure": "a guess, made by putting other elements into another crystal's structure, and relaxing or resizing it with learned potentials"}, "values": {"mean_charges_e": {"Sr": 1.59, "Ga": 1.85, "Rh": 1.2, "O": -1.3}, "mean_basin_volumes_Å3": {"Sr": 15.9, "Ga": 8.7, "Rh": 11.3, "O": 13.0}}, "ground_state": {"method": "r²SCAN", "program": "our DFT code", "energy_above_hull_meV_per_atom": 0, "magnetic_order": "none"}, "run_times": {"this_property": ["Our DFT code, r²SCAN single point with Bader charges (22 atoms, 128 k-points): 29 s on 4 vCPUs (AMD EPYC)."]}}